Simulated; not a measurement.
{"title": "Diffusion of F through WC, as an interstitial", "series": ["F in conducting carbides, between the sites", "Light impurities in WC, between the sites"], "method": "Plane-wave PAW DFT in VASP 6.6.1, in a neutral periodic cell of the ideal crystal, of fixed size, with no spin–orbit coupling. The supercells have no spin, though PBEsol tested the guest's main structures for a moment. The learned potentials PET-MAD-S 1.6 and PET-OMAD-S 1.0 proposed structures and shaped the optimiser's steps, and give none of the values. r²SCAN relaxed them with quicker settings: a coarse 2×2×2 k-mesh, a smearing of 0.2 eV, a cutoff of 400 eV, and softer PAW datasets, some with fewer semicore shells. Those also gave the guest's force constants, by central differences with the host held still. Its final energies are single points at 500 eV, with the recommended or harder datasets, on a 5×5×5 mesh in the coarse mesh's density (Harris's energy), extrapolated from a smearing of 0.1 eV to none. For those each structure was given any symmetry that it had within 0.1 Å, and stretched to those datasets' lattice, which was relaxed at 800 eV. r²SCAN+rVV10, PBEsol and RPBE gave single points at those structures on the coarse mesh, stretched to each one's own lattice (for r²SCAN+rVV10 only to first order, by the pressure), and take r²SCAN's correction for the mesh and its force constants. Each relaxed its own gases and elements.", "search": "Between them the potentials found 15 forms and tried 143 paths. r²SCAN's runs on those that could matter numbered 21 for single points, 1 for relaxations and 5 for searches for saddles. Each new saddle that converged was followed down to its ends. Twenty random cases were searched again, harder and from another seed but with the same potentials. They gave no path that was over 0.02 eV (1%) lower. The guest may push out a host atom that stays near, but the crystal has no other defect. In a real film, grain boundaries are often much faster than the lattice.", "definitions": "A migration barrier is the highest saddle of the lowest path found on which the guest can travel without end in those directions, over its lowest form. Directions are on the conventional cell's three axes. The diffusivity is a lone interstitial's, from harmonic transition-state theory for each hop found, summed over the crystal's network of them. It counts only the guest's own vibrations, and leaves out the host's, tunnelling, recrossing, expansion, melting and changes of phase. The theory fails where a barrier is under a few kT, and an error of 0.1 eV is 0.75 decades at 400 °C. The activation energy and D₀ are those of the tangent to ln D against 1/kT. The permeability is the interstitials' steady flux times a film's thickness, with 1 bar of each named gas on one side and no guest on the other. It assumes a dilute solution, surfaces in equilibrium with the gases, and that no compound of the guest forms, so under a reactive gas it's only a coefficient, to be scaled down to the guest's real activity. A relaxation volume is the defect's swelling of the crystal at a fixed shape: the rise in the cell's pressure times its volume, over the bulk modulus for an even scaling of the perfect crystal. A free crystal's can differ much where the crystal is anisotropic or its atoms shift under pressure, and a small one even in sign. The strain energy is roughly what the even swelling would release, and hasn't been taken off.", "known_errors": "We found no sound measurement for this sort of guest and host, so these values are unchecked. In tests, a still finer mesh moved barriers by up to 0.04 eV (3%) in eight cases, harder datasets at 600 eV by up to 0.01 eV (1%) in six, and a self-consistent density by as much in five. The fine mesh's own correction can be 0.2 eV (about 10%), so the path that the coarse one chose may not be quite the lowest. The cell's size wasn't tested. Relaxation volumes come from the coarse mesh, and were up to 12% off for five interstitials, and probably about 20% for copper's vacancy, though one doubtful test gave 50%. A hop that seemed to lie well under the highest had only one single point, which can miss its top.", "doubts": ["Some of these results are doubtful; see the notes after them."], "host": {"name": "WC", "structure": "WC type", "space_group": "P-6m2 (187)", "r²SCAN lattice constants, Å": [2.917, 2.917, 2.839], "r²SCAN bulk modulus, under a uniform stretch with no relaxation, GPa": 405, "supercell": "128 sites, about 11 Å or more from their images", "formation energy, eV per atom": {"r²SCAN": -0.21, "r²SCAN+rVV10": -0.21, "PBEsol": -0.23, "RPBE": -0.19}, "r²SCAN mean Bader charges, e": {"W": 1.43, "C": -1.43}}, "traps": "In r²SCAN, the C vacancy binds this guest by 4.49 eV. In r²SCAN, the W vacancy binds this guest by 3.41 eV. With vacancies in equilibrium, r²SCAN has at most about 10^-15 of the guests as interstitials at 400 °C. So a measured diffusivity would be that much lower, unless the guest moves faster with vacancies, which wasn't calculated. Such traps lower the effective diffusivity, but not the steady permeation by interstitials.", "values": {"migration barrier in all three dimensions, eV": {"static": {"r²SCAN": 3.65, "r²SCAN+rVV10": 3.67, "PBEsol": 3.35, "RPBE": 3.26}, "with zero-point energies": {"r²SCAN": 3.6, "r²SCAN+rVV10": 3.62, "PBEsol": 3.3, "RPBE": 3.21}}, "agreement": "r²SCAN, r²SCAN+rVV10, PBEsol and RPBE put the lowest static barrier from 3.26 to 3.67 eV, a spread of 11% of r²SCAN's value.", "diffusivity in the fastest direction": {"direction, in r²SCAN at 400 °C": "along [0 0 1]", "log₁₀ D, with D in m²/s": {"100 °C": {"r²SCAN": -54.4, "r²SCAN+rVV10": -54.7, "PBEsol": -50.4, "RPBE": -49.2}, "400 °C": {"r²SCAN": -32.6, "r²SCAN+rVV10": -32.7, "PBEsol": -30.3, "RPBE": -29.7}, "800 °C": {"r²SCAN": -22.4, "r²SCAN+rVV10": -22.5, "PBEsol": -21.0, "RPBE": -20.6}}, "activation energy at 400 °C, eV": {"r²SCAN": 3.63, "r²SCAN+rVV10": 3.65, "PBEsol": 3.33, "RPBE": 3.24}, "log₁₀ D₀ at 400 °C, with D₀ in m²/s": {"r²SCAN": -5.4, "r²SCAN+rVV10": -5.4, "PBEsol": -5.4, "RPBE": -5.4}}, "diffusivity in the slowest direction": {"direction, in r²SCAN at 400 °C": "within the (0 0 1) plane", "log₁₀ D, with D in m²/s": {"100 °C": {"r²SCAN": -54.7, "r²SCAN+rVV10": -55.0, "PBEsol": -50.7, "RPBE": -49.5}, "400 °C": {"r²SCAN": -32.9, "r²SCAN+rVV10": -33.0, "PBEsol": -30.6, "RPBE": -30.0}, "800 °C": {"r²SCAN": -22.7, "r²SCAN+rVV10": -22.8, "PBEsol": -21.3, "RPBE": -20.9}}, "activation energy at 400 °C, eV": {"r²SCAN": 3.63, "r²SCAN+rVV10": 3.65, "PBEsol": 3.33, "RPBE": 3.24}, "log₁₀ D₀ at 400 °C, with D₀ in m²/s": {"r²SCAN": -5.7, "r²SCAN+rVV10": -5.7, "PBEsol": -5.7, "RPBE": -5.7}}, "log₁₀ of the permeability in the fastest direction, in atoms m⁻¹ s⁻¹": {"under F₂": {"100 °C": {"r²SCAN": -62.5, "r²SCAN+rVV10": -61.6, "PBEsol": -64.3, "RPBE": -67.5}, "400 °C": {"r²SCAN": -26.5, "r²SCAN+rVV10": -26.0, "PBEsol": -27.5, "RPBE": -29.3}, "800 °C": {"r²SCAN": -9.7, "r²SCAN+rVV10": -9.4, "PBEsol": -10.4, "RPBE": -11.5}}, "under HF and H₂": {"100 °C": {"r²SCAN": -99.9, "r²SCAN+rVV10": -99.0, "PBEsol": -101.4, "RPBE": -103.2}, "400 °C": {"r²SCAN": -47.4, "r²SCAN+rVV10": -46.9, "PBEsol": -48.2, "RPBE": -49.2}, "800 °C": {"r²SCAN": -23.0, "r²SCAN+rVV10": -22.6, "PBEsol": -23.5, "RPBE": -24.1}}}}, "the lowest form, in r²SCAN": {"form": "The guest lies 1.68 Å from the nearest site, which is one of W.", "guest's nearest atoms' distances, Å": {"W": [1.9, 1.9, 1.9], "C": [2.3, 2.3, 2.3, 2.3, 2.3, 2.3]}, "guest's Bader charge, e": -0.72, "guest's Bader volume, Å³": 6.2, "quanta of the guest's vibrations, meV": [44, 102, 102], "relaxation volume, Å³": 9.8, "strain energy of the fixed cell, eV": 0.09, "atoms around the guest (x y z from it, Å)": "W -1.65 -0.95 0.00; W 1.65 -0.95 0.00; W 0.00 1.90 0.00; C -1.54 0.89 1.46; C -1.54 0.89 -1.46; C 1.54 0.89 1.46; C 1.54 0.89 -1.46; C 0.00 -1.78 1.46; C 0.00 -1.78 -1.46; W -1.46 -0.84 2.83; W -1.46 -0.84 -2.83; W 1.46 -0.84 2.83; W 1.46 -0.84 -2.83; W 0.00 1.69 2.83; W 0.00 1.69 -2.83; W -2.93 1.69 0.00; W 2.93 1.69 0.00; W 0.00 -3.38 0.00"}, "the highest saddle for travel in all three dimensions, in r²SCAN": {"on a hop in which": "the guest moves 2.05 Å and an atom of C moves 1.65 Å", "form": "The guest lies 1.22 Å from the nearest site, which is one of C. Site with no atom of its own within 0.7 Å: C (1.2 Å from the guest). An atom of C (2.0 Å from the guest) lies off the sites, or shares one.", "guest's nearest atoms' distances, Å": {"W": [1.92, 2.06, 2.33, 2.48], "C": [1.97, 2.15, 2.29]}, "guest's Bader charge, e": -0.77, "guest's Bader volume, Å³": 6.9, "quanta of the guest's vibrations across the path, meV": [62, 93], "relaxation volume, Å³": 10.6, "strain energy of the fixed cell, eV": 0.11, "atoms around the guest (x y z from it, Å)": "W 0.55 1.47 -1.09; C -1.90 -0.01 0.53; W -1.20 -1.36 -0.96; C 2.03 0.47 0.49; C 0.37 -2.21 0.49; W 0.46 1.27 1.90; W 1.91 -1.28 -0.95; W -1.11 -1.36 1.92; C -1.07 0.44 -2.36; W 1.87 -1.26 1.87; C 0.41 2.94 0.46; W -2.57 1.28 -0.99; C 1.89 0.44 -2.39; C 0.40 -2.09 -2.36; C -2.60 -2.22 0.46; W -2.55 1.30 1.92; C -1.05 0.41 3.28"}, "path": {"about": "These hops can be repeated without end, with any steps between forms that differ by under 0.35 Å, which are taken to have no barrier and aren't listed. Energies here are r²SCAN's with the quicker settings, which can be 0.1 eV or more off, over form A, which is the lowest. A form with no energy wasn't fully relaxed in DFT, and its shape may be a learned potential's.", "forms": {"A": {"energy, eV": 0.0, "form": "The guest lies 1.68 Å from the nearest site, which is one of W.", "guest's nearest atoms' distances, Å": {"W": [1.9, 1.9, 1.9], "C": [2.3, 2.3, 2.3, 2.3, 2.3, 2.3]}}, "B": {"energy, eV": null, "form": "The guest is on a site of C, 0.51 Å from its centre. An atom of C (2.2 Å from the guest) lies off the sites, or shares one.", "guest's nearest atoms' distances, Å": {"W": [2.0, 2.0, 2.52, 2.52, 2.53, 2.53], "C": [2.21, 2.53, 2.54]}}}, "hops": [{"from": "A", "to": "B", "in which": "the guest moves 2.05 Å and an atom of C moves 1.65 Å", "top, eV": 3.59}, {"from": "B", "to": "A", "in which": "the guest moves 2.05 Å and an atom of C moves 1.65 Å", "top, eV": 3.59}]}, "notes_on_the_results": {"doubts": ["So high a barrier has many rival paths, and may be too high."]}, "run_times": ["a perfect crystal, relaxed in r²SCAN in VASP, 4 runs (1 to 2 atoms): 68 to 289 s each on 32 vCPUs (AMD EPYC, Intel Xeon).", "a perfect crystal, relaxed in PBEsol in VASP, 3 runs (1 to 2 atoms): 49 to 114 s each on 32 vCPUs (AMD EPYC).", "a perfect crystal, relaxed in RPBE in VASP, 3 runs (1 to 2 atoms): 35 to 168 s each on 32 vCPUs (AMD EPYC, Intel Xeon).", "a perfect crystal, relaxed in r²SCAN+rVV10 in VASP, 3 runs (1 to 2 atoms): 68 to 114 s each on 32 vCPUs (AMD EPYC).", "a reference gas, relaxed in r²SCAN in VASP, with its vibrations, 3 runs (2 atoms): 197 to 355 s each on 16 vCPUs (AMD EPYC, Intel Xeon).", "a reference gas, relaxed in PBEsol in VASP, with its vibrations, 3 runs (2 atoms): 142 to 195 s each on 16 vCPUs (AMD EPYC, Intel Xeon).", "a reference gas, relaxed in RPBE in VASP, with its vibrations, 3 runs (2 atoms): 90 to 153 s each on 16 vCPUs (AMD EPYC).", "a reference gas, relaxed in r²SCAN+rVV10 in VASP, with its vibrations, 3 runs (2 atoms): 550 to 829 s each on 16 vCPUs (AMD EPYC).", "single points in r²SCAN and r²SCAN+rVV10 in VASP, with Bader charges by critic2, and r²SCAN's levels on the fine mesh, 3 runs (128 to 129 atoms): 3,180 to 8,207 s each on 32 vCPUs (AMD EPYC).", "a PBEsol single point in VASP, on the coarse mesh, 3 runs (128 to 129 atoms): 643 to 929 s each on 16 vCPUs (AMD EPYC, Intel Xeon).", "a RPBE single point in VASP, on the coarse mesh, 3 runs (128 to 129 atoms): 1,049 to 1,200 s each on 16 vCPUs (Intel Xeon).", "a search for forms and paths with the learned potential PET-MAD-S 1.6, which only proposes structures (129 atoms): 1,514 s on 8 vCPUs (AMD EPYC).", "a search for forms and paths with the learned potential PET-OMAD-S 1.0, which only proposes structures (129 atoms): 1,537 s on 8 vCPUs (AMD EPYC).", "the choice of the next runs, with any further paths from the learned potential PET-MAD-S 1.6, 9 runs: 2 s each on 4 vCPUs (AMD EPYC, Intel Xeon).", "a r²SCAN single point in VASP, to screen a proposed structure, 21 runs (129 atoms): 620 to 1,946 s each on 16 vCPUs (AMD EPYC, Intel Xeon).", "a r²SCAN relaxation in VASP, with the guest's force constants (129 atoms): 3,271 s on 32 vCPUs (AMD EPYC).", "a r²SCAN search for a saddle in VASP, with the guest's force constants and a descent to its ends, 3 runs (129 atoms): 980 to 5,557 s each on 32 vCPUs (AMD EPYC).", "a r²SCAN search for a saddle in VASP, from an elastic band, with the guest's force constants and a descent to its ends, 2 runs (129 atoms): 8,112 to 16,941 s each on 32 vCPUs (AMD EPYC).", "PBEsol single points in VASP, with and without spin, 2 runs (129 atoms): 1,664 to 1,691 s each on 16 vCPUs (AMD EPYC, Intel Xeon)."]}